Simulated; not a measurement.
{"series": "Reactions of Zn(CH3)2 in the gas: exchange at Zn–CH3", "what_changes": "the other molecule", "about": "These values are gathered from the members' own records, and the series may have further members that aren't given here. A pair of members is compared in the methods that have both. The methods disagree on it if two put it in opposite orders, each by more than any stated margin, and it's otherwise too close to tell if one is within that margin. Signs are counted likewise. A percentage is null where the mean size is within the margin. Agreement between methods doesn't show that they're right.", "quantities": [{"quantity": "the reaction's enthalpy at 298 K, in kJ/mol", "methods_and_checks": ["Single points in def2-TZVPD in PySCF, on ωB97X-D3(BJ) structures (or in a few cases ωB97X-V's) that the learned potential OrbMol-v2 proposed, with harmonic thermal terms. Each is one reaction of free molecules in the gas, which was listed by rule, and the pair may react faster in another way. Against measurements on small molecules, ωB97M-V missed three of our five marks. Its reaction enthalpies are off by 7 kJ/mol on average (8%) in 27 cases with no transition metal, which passed, and by 20 (24%) in 14 with one, which missed. Its 16 rates of abstraction are off threefold on average, which passed. Its 12 other rates are off twentyfold, and their changes between like cases by 106%, which missed. The worst are its only two of transition metals: Ti(NMe2)4 with NH3 is ten million times too slow, for no known reason, and Fe(CO)4 with H2, which changes spin, 20,000 times too fast. Its 20 activation energies are off by 7 kJ/mol (42%), which missed. In that order CCSD(T), which lacks that Ti case, is off by 6%, 16%, elevenfold, eightfold and 21%. Four more cases have no calculated rate. Nearly all the rates are of silanes and germanes, and none is of Mo, W, Ru, Rh or Ir, nor of an exchange between centres, a silylation, an addition to an oxo or a transfer of O."], "members": [{"member": "Zn(CH3)2 + AlCl3 → Zn(CH3)Cl + Al(CH3)Cl2", "ωB97M-V": -19.8, "PW6B95-D3(BJ)": -21.1, "PBE0-D3(BJ)": -21.3, "r²SCAN-D4": -17.6}, {"member": "Zn(CH3)2 + AlH3 → ZnH(CH3) + AlH2(CH3)", "ωB97M-V": -18.4, "PW6B95-D3(BJ)": -16.7, "PBE0-D3(BJ)": -17.4, "r²SCAN-D4": -18.9}, {"member": "Zn(CH3)2 + BH3 → ZnH(CH3) + BH2CH3", "ωB97M-V": -30.1, "PW6B95-D3(BJ)": -29.5, "PBE0-D3(BJ)": -31.6, "r²SCAN-D4": -31.5}, {"member": "Zn(CH3)2 + CH3OH → Zn(CH3O)(CH3) + CH4", "ωB97M-V": -57.1, "PW6B95-D3(BJ)": -60.9, "PBE0-D3(BJ)": -55.5, "r²SCAN-D4": -64.7}, {"member": "Zn(CH3)2 + HCOOH → Zn(HCOO)(CH3) + CH4", "ωB97M-V": -121.3, "PW6B95-D3(BJ)": -126.4, "PBE0-D3(BJ)": -117.3, "r²SCAN-D4": -126.3}, {"member": "Zn(CH3)2 + HCl → Zn(CH3)Cl + CH4", "ωB97M-V": -157.0, "PW6B95-D3(BJ)": -162.3, "PBE0-D3(BJ)": -157.8, "r²SCAN-D4": -160.7}, {"member": "Zn(CH3)2 + HI → Zn(CH3)I + CH4", "ωB97M-V": -173.5, "PW6B95-D3(BJ)": -180.6, "PBE0-D3(BJ)": -177.6, "r²SCAN-D4": -176.5}, {"member": "Zn(CH3)2 + N2H4 → Zn(NH2NH)(CH3) + CH4", "ωB97M-V": -32.0, "PW6B95-D3(BJ)": -33.2, "PBE0-D3(BJ)": -30.1, "r²SCAN-D4": -36.5}, {"member": "Zn(CH3)2 + Si2H6 → Zn(SiH3)(CH3) + SiH3CH3", "ωB97M-V": -37.4, "PW6B95-D3(BJ)": -34.4, "PBE0-D3(BJ)": -32.2, "r²SCAN-D4": -31.7}, {"member": "Zn(CH3)2 + Si2H6 → ZnH(CH3) + CH3SiH2SiH3", "ωB97M-V": -13.2, "PW6B95-D3(BJ)": -10.8, "PBE0-D3(BJ)": -12.6, "r²SCAN-D4": -11.8}, {"member": "Zn(CH3)2 + SiH2Cl2 → Zn(CH3)Cl + SiH2ClCH3", "ωB97M-V": -69.8, "PW6B95-D3(BJ)": -71.2, "PBE0-D3(BJ)": -71.6, "r²SCAN-D4": -70.1}, {"member": "Zn(CH3)2 + SiH3N(CH3)2 → Zn(N(CH3)2)(CH3) + SiH3CH3", "ωB97M-V": 23.8, "PW6B95-D3(BJ)": 22.1, "PBE0-D3(BJ)": 19.9, "r²SCAN-D4": 17.0}, {"member": "Zn(CH3)2 + SiH4 → Zn(SiH3)(CH3) + CH4", "ωB97M-V": -35.7, "PW6B95-D3(BJ)": -42.1, "PBE0-D3(BJ)": -44.3, "r²SCAN-D4": -39.9}, {"member": "Zn(CH3)2 + Zn(C2H5)2 → Zn(C2H5)(CH3) + Zn(C2H5)(CH3)", "ωB97M-V": 0.2, "PW6B95-D3(BJ)": 0.2, "PBE0-D3(BJ)": 0.2, "r²SCAN-D4": 0.2}], "agreement": {"margin": 4.0, "all methods": {"on_each_member's_sign": {"agree": 13, "disagree": 0, "too_close_to_tell": 1}, "on_each_pair's_order": {"agree": 85, "disagree": 1, "too_close_to_tell": 5}}, "PW6B95-D3(BJ) against ωB97M-V": {"on_each_member's_sign": {"agree": 13, "disagree": 0, "too_close_to_tell": 1}, "on_each_pair's_order": {"agree": 86, "disagree": 0, "too_close_to_tell": 5}, "mean_difference": -1.83, "mean_absolute_difference_as_percent_of_the_mean_size": 5.2, "mean_absolute_difference_in_changes_between_members_as_percent_of_their_mean_size": 6.0}, "PBE0-D3(BJ) against ωB97M-V": {"on_each_member's_sign": {"agree": 13, "disagree": 0, "too_close_to_tell": 1}, "on_each_pair's_order": {"agree": 85, "disagree": 0, "too_close_to_tell": 6}, "mean_difference": -0.564, "mean_absolute_difference_as_percent_of_the_mean_size": 4.6, "mean_absolute_difference_in_changes_between_members_as_percent_of_their_mean_size": 6.2}, "r²SCAN-D4 against ωB97M-V": {"on_each_member's_sign": {"agree": 13, "disagree": 0, "too_close_to_tell": 1}, "on_each_pair's_order": {"agree": 85, "disagree": 1, "too_close_to_tell": 5}, "mean_difference": -1.98, "mean_absolute_difference_as_percent_of_the_mean_size": 5.9, "mean_absolute_difference_in_changes_between_members_as_percent_of_their_mean_size": 6.7}}}, {"quantity": "the enthalpy of the fastest path's highest saddle over the free reactants at 298 K, in kJ/mol", "methods_and_checks": ["Single points in def2-TZVPD in PySCF, on ωB97X-D3(BJ) structures (or in a few cases ωB97X-V's) that the learned potential OrbMol-v2 proposed, with harmonic thermal terms. Each is one reaction of free molecules in the gas, which was listed by rule, and the pair may react faster in another way. Against measurements on small molecules, ωB97M-V missed three of our five marks. Its reaction enthalpies are off by 7 kJ/mol on average (8%) in 27 cases with no transition metal, which passed, and by 20 (24%) in 14 with one, which missed. Its 16 rates of abstraction are off threefold on average, which passed. Its 12 other rates are off twentyfold, and their changes between like cases by 106%, which missed. The worst are its only two of transition metals: Ti(NMe2)4 with NH3 is ten million times too slow, for no known reason, and Fe(CO)4 with H2, which changes spin, 20,000 times too fast. Its 20 activation energies are off by 7 kJ/mol (42%), which missed. In that order CCSD(T), which lacks that Ti case, is off by 6%, 16%, elevenfold, eightfold and 21%. Four more cases have no calculated rate. Nearly all the rates are of silanes and germanes, and none is of Mo, W, Ru, Rh or Ir, nor of an exchange between centres, a silylation, an addition to an oxo or a transfer of O."], "members": [{"member": "Zn(CH3)2 + CH3OH → Zn(CH3O)(CH3) + CH4", "ωB97M-V": 67.5, "PW6B95-D3(BJ)": 67.2, "PBE0-D3(BJ)": 58.6, "r²SCAN-D4": 49.0}, {"member": "Zn(CH3)2 + HCOOH → Zn(HCOO)(CH3) + CH4", "ωB97M-V": 3.5, "PW6B95-D3(BJ)": 5.8, "PBE0-D3(BJ)": -5.4, "r²SCAN-D4": -14.5}, {"member": "Zn(CH3)2 + HCl → Zn(CH3)Cl + CH4", "ωB97M-V": 32.7, "PW6B95-D3(BJ)": 27.8, "PBE0-D3(BJ)": 16.9, "r²SCAN-D4": 10.1}, {"member": "Zn(CH3)2 + HI → Zn(CH3)I + CH4", "ωB97M-V": 35.5, "PW6B95-D3(BJ)": 25.9, "PBE0-D3(BJ)": 14.4, "r²SCAN-D4": 8.9}, {"member": "Zn(CH3)2 + N2H4 → Zn(NH2NH)(CH3) + CH4", "ωB97M-V": 104.4, "PW6B95-D3(BJ)": 104.5, "PBE0-D3(BJ)": 93.2, "r²SCAN-D4": 84.6}, {"member": "Zn(CH3)2 + Si2H6 → Zn(SiH3)(CH3) + SiH3CH3", "ωB97M-V": 152.2, "PW6B95-D3(BJ)": 143.7, "PBE0-D3(BJ)": 139.0, "r²SCAN-D4": 130.8}, {"member": "Zn(CH3)2 + Si2H6 → ZnH(CH3) + CH3SiH2SiH3", "ωB97M-V": 141.3, "PW6B95-D3(BJ)": 130.9, "PBE0-D3(BJ)": 127.8, "r²SCAN-D4": 126.8}, {"member": "Zn(CH3)2 + SiH2Cl2 → Zn(CH3)Cl + SiH2ClCH3", "ωB97M-V": 95.3, "PW6B95-D3(BJ)": 85.4, "PBE0-D3(BJ)": 86.9, "r²SCAN-D4": 87.2}, {"member": "Zn(CH3)2 + SiH3N(CH3)2 → Zn(N(CH3)2)(CH3) + SiH3CH3", "ωB97M-V": 79.6, "PW6B95-D3(BJ)": 75.9, "PBE0-D3(BJ)": 72.8, "r²SCAN-D4": 70.8}, {"member": "Zn(CH3)2 + SiH4 → Zn(SiH3)(CH3) + CH4", "ωB97M-V": 185.6, "PW6B95-D3(BJ)": 174.7, "PBE0-D3(BJ)": 158.3, "r²SCAN-D4": 152.8}, {"member": "Zn(CH3)2 + Zn(C2H5)2 → Zn(C2H5)(CH3) + Zn(C2H5)(CH3)", "ωB97M-V": 12.0, "PW6B95-D3(BJ)": 13.7, "PBE0-D3(BJ)": 9.9, "r²SCAN-D4": 4.5}], "agreement": {"margin": 4.0, "all methods": {"on_each_member's_sign": {"agree": 10, "disagree": 1}, "on_each_pair's_order": {"agree": 52, "disagree": 0, "too_close_to_tell": 3}}, "PW6B95-D3(BJ) against ωB97M-V": {"on_each_member's_sign": {"agree": 10, "disagree": 0, "too_close_to_tell": 1}, "on_each_pair's_order": {"agree": 54, "disagree": 0, "too_close_to_tell": 1}, "mean_difference": -4.92, "mean_absolute_difference_as_percent_of_the_mean_size": 6.8, "mean_absolute_difference_in_changes_between_members_as_percent_of_their_mean_size": 8.5}, "PBE0-D3(BJ) against ωB97M-V": {"on_each_member's_sign": {"agree": 10, "disagree": 0, "too_close_to_tell": 1}, "on_each_pair's_order": {"agree": 54, "disagree": 0, "too_close_to_tell": 1}, "mean_difference": -12.5, "mean_absolute_difference_as_percent_of_the_mean_size": 15.1, "mean_absolute_difference_in_changes_between_members_as_percent_of_their_mean_size": 11.2}, "r²SCAN-D4 against ωB97M-V": {"on_each_member's_sign": {"agree": 10, "disagree": 0, "too_close_to_tell": 1}, "on_each_pair's_order": {"agree": 52, "disagree": 0, "too_close_to_tell": 3}, "mean_difference": -18.1, "mean_absolute_difference_as_percent_of_the_mean_size": 21.8, "mean_absolute_difference_in_changes_between_members_as_percent_of_their_mean_size": 13.1}}}]}